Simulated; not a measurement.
{"material": "I-42d SiO₂(001) on I4₁/amd GdVO₄(110)", "family": "junctions of semiconductors and insulators", "design": {"substrate": "GdVO4", "film": "SiO2 I-42d", "fit": 1}, "method": "One abrupt interface between two stoichiometric slabs in vacuum, at 0 K, with the film strained to the substrate. Indices are on the axes of each space group's standard setting. Each crystal was relaxed beforehand in r²SCAN+rVV10 in VASP. The learned potential PET-MAD ranked its faces and endings, and with D3 chose the arrangement, and but for magnetic metals and some other magnets set the film's thinning and inner displacements and each slab's far face, which DFT holds as they are. r²SCAN+rVV10 in our DFT code (PAW, 480 eV, dipole correction) relaxed up to 6 Å on each side of the interface, and the same atoms of each slab alone, for up to three pairs of endings. The values are those of the pair with the highest work of separation less the cost of its two cuts, which is the potential's less what the bare slabs gain in DFT. Band edges are those of the unstrained bulk crystals in HSE06, plus any spin–orbit shift from r²SCAN in VASP, lined up by the atoms' potentials in each slab's middle, and followed to the interface along any field there.", "check_against_measurements": {"summary": "The valence offsets were compared with published measurements on 103 pairs, whatever face was measured, and the conduction offsets on 40, many of them derived from measured gaps. They were 0.91 and 0.93 eV off (root mean square). Half of the valence offsets were within 0.38 eV, but 19 missed by over 1 eV, and the worst by 3.9 eV. Sorted afterwards, those with a face that is said to be made neutral by a partly filled plane, or with a warning of a field, did no better than predicting no change, and those with a gap of over 6 eV were about 1.2 eV off. The work and the dipole are unchecked. About a fifth of the library was added after this comparison: most of its magnets, ordered alloys and semimetals, every crystal of over 24 atoms, and those with Pr, Nd or a noble gas.", "properties": {"valence offset": {"bar": "missed, with a mean error in a change of 0.92 eV, against a bar of 0.35 and 1.76 for predicting no change", "least_change_taken_as_resolved": "0.95 eV"}, "conduction offset": {"bar": "missed, with a mean error in a change of 0.70 eV, against a bar of 0.35 and 1.42 for predicting no change", "least_change_taken_as_resolved": "0.95 eV"}}}, "known_limit": "Where our DFT code holds a lanthanide's 4f shell in the core, it uses pslibrary's PAW files with an added f projector. That projector was set by agreement with VASP, so a repeat in VASP isn't wholly independent. Our DFT code often warns that a k-mesh, which is shifted off Γ, lacks the crystal's symmetry. For 107 bulk crystals with that warning, the HSE06 gaps were within 0.1 eV of VASP's. Its effect on the slabs is untested.", "warnings": ["The 4f electrons of Gd are held in the core, as for a trivalent atom, by pslibrary's PAW files with an added f projector that was set by agreement with VASP.", "Nothing tests how far the two crystals would react in time, or whether this interface could be grown. Other faces, endings or oxygen contents can give very different values."], "caution": "Some of these results are doubtful; see the notes after them.", "substrate": {"formula": "GdVO4", "space_group": "I4_1/amd", "lattice_lengths_A": [7.159, 7.159, 6.317], "face": "(110)", "cells_in_the_ending": 1, "outer_planes_before_relaxing": "O₂, GdV at 0.9 Å, O₂ at 1.9 Å, O₂ at 2.5 Å", "on_the_relaxed_bare_face": "each element's outermost atom lies at a depth of 0.0 Å for O, 0.9 Å for V and 1.1 Å for Gd", "hse06_gap_eV": 4.46, "r2scan_rvv10_gap_without_spin_orbit_coupling_eV": 3.31, "spin_orbit_coupling_included": true, "bare_ionisation_energy_eV": 8.73, "bare_electron_affinity_eV": 4.27}, "film": {"formula": "SiO2", "space_group": "I-42d", "lattice_lengths_A": [4.886, 4.886, 7.298], "face": "(001)", "cells_in_the_ending": 1, "outer_planes_before_relaxing": "O, Si at 0.9 Å, O₂ at 1.8 Å, Si at 2.7 Å (the cut goes through a plane of O₂, and leaves it partly filled, with O)", "on_the_relaxed_bare_face": "each element's outermost atom lies at a depth of 0.0 Å for O and 1.3 Å for Si", "note": "The lattice lengths are the unstrained crystal's, and the bare levels the strained film's.", "hse06_gap_eV": 7.83, "r2scan_rvv10_gap_without_spin_orbit_coupling_eV": 6.53, "spin_orbit_coupling_included": false, "bare_ionisation_energy_eV": 11.76, "bare_electron_affinity_eV": 3.93}, "fit": "4 cells of SiO₂(001) on 3 of GdVO₄(110), with [100] along [1-10], in 95.9 Å² and 264 atoms; the film is strained by +3.6% and −3.0% in the plane and −0.3% along its normal", "values": {"valence_offset_eV": 0.02, "conduction_offset_eV": 3.39, "work_of_separation_J_per_m2": 2.04, "shortest_distance_across_A": 1.6, "interface_dipole_eV": 3.05, "alignment": "between types I and II, as the two valence edges are nearly level"}, "standard_errors": {}, "definitions": {"valence_offset_eV": "The film's valence edge less the substrate's.", "conduction_offset_eV": "The film's conduction edge less the substrate's.", "work_of_separation_J_per_m2": "The energy to part the interface into two relaxed slabs, with the film still strained.", "shortest_distance_across_A": "The shortest distance between an atom of the substrate and one of the film.", "interface_dipole_eV": "How far joining raises the film's levels against the substrate's, from where a common vacuum level puts them."}, "search": ["the learned potential PET-MAD, with D3's dispersion, relaxed 32 placings, and has a work of separation of 2.03 J/m² for this one", "GdVO₄ ends, before relaxing and in one cell of its face, in O₂, GdV at 0.9 Å, O₂ at 1.9 Å, O₂ at 2.5 Å", "SiO₂ ends, before relaxing and in one cell of its face, in O, Si at 0.9 Å, O₂ at 1.8 Å, Si at 2.7 Å (the cut goes through a plane of O₂, and leaves it partly filled, with O)", "the potential has no spin, and was given Y in place of Gd"], "other_endings": [], "bonding": "shortest distance across 1.60 Å (Si–O, the film's atom first); contacts within 1.17 times their covalent radii and 0.7 Å of both atoms' shortest: Si–O 3.1 per nm² at 1.60–1.65 Å, O–V 1.0 per nm² at 1.87 Å, O–Gd 4.2 per nm² at 2.10–2.54 Å", "structure": {"cell_A": [[-8.589, 5.359, 0.0], [-0.721, -10.718, 0.0], [0.0, 0.0, 51.2]], "symbols": "O O Gd V O O O O Gd V O O O O Gd V O O O O Gd V O O O O Gd V O O O O Gd V O O O O Gd V O O O O Gd V O O O O Gd V O O O O Gd V O O O O Gd V O O O O Gd V O O O O Gd V O O O O Gd V O O O O Gd V O O O O Gd V O O O O Gd V O O O O Gd V O O O O Gd V O O O O Gd V O O O O Gd V O O O O Gd V O O O O Gd V O O O O Gd V O O O Si O O Si O O Si O O Si O O Si O O Si O O Si O O Si O O Si O O Si O O Si O O Si O O Si O O Si O O Si O O Si O O Si O O Si O O Si O O Si O O Si O O Si O O Si O O Si O O Si O O Si O O Si O O Si O O Si O O Si O O Si O O Si O O Si O O Si O O Si O O Si O O Si O O Si O O Si O O Si O", "substrate_atoms": 144, "positions_from_the_learned_potential_A": [[-7.29, 1.23, 6.64], [-4.63, -1.23, 6.63], [-0.36, -5.36, 7.73], [-4.66, -2.68, 7.5], [-8.72, 2.31, 8.45], [-3.23, -2.3, 8.46], [-1.96, -4.93, 9.2], [-1.39, -0.42, 9.2], [-1.67, -2.68, 10.06], [-3.34, -5.36, 10.11], [-3.54, -3.95, 11.04], [-8.39, 3.94, 11.03], [-2.79, -1.42, 11.66], [-0.55, -3.94, 11.66], [-4.66, -2.68, 12.59], [-0.36, -5.36, 12.59], [-4.35, -0.43, 13.52], [-7.58, 0.43, 13.52], [-0.3, -2.25, 14.19], [-3.04, -3.11, 14.19], [-3.34, -5.36, 15.12], [-1.67, -2.68, 15.12], [-1.88, -1.26, 16.05], [-1.46, -4.1, 16.05], [-7.07, 1.26, 16.72], [-4.87, -1.26, 16.72], [-8.95, 0.0, 17.65], [-4.66, -2.68, 17.65], [-8.65, 2.25, 18.58], [-3.29, -2.25, 18.58], [-1.98, -4.93, 19.25], [-1.37, -0.43, 19.25], [-1.67, -2.68, 20.18], [-3.34, -5.36, 20.18], [-3.53, -3.93, 21.1], [-8.38, 3.94, 21.1], [-2.72, -1.42, 21.79], [-0.52, -3.98, 21.71], [-4.65, -2.66, 22.63], [-8.95, -0.01, 22.67], [-4.27, -0.38, 23.62], [-7.64, 0.46, 23.67], [-0.48, -2.21, 24.23], [-3.14, -3.07, 24.23], [-3.33, -5.45, 25.13], [-1.84, -2.58, 25.2], [-7.78, 3.93, 26.7], [-1.61, -3.95, 26.05], [-2.05, -9.49, 6.64], [-7.25, 4.13, 6.63], [-2.99, 0.0, 7.73], [-7.28, 2.68, 7.5], [-3.47, -8.41, 8.45], [-5.85, 3.05, 8.46], [-4.59, 0.43, 9.2], [-4.73, -5.78, 9.2], [-5.02, -8.04, 10.06], [-5.97, 0.0, 10.11], [-6.16, 1.41, 11.04], [-3.14, -6.77, 11.03], [-6.13, -6.78, 11.66], [-3.18, 1.42, 11.66], [-7.28, 2.68, 12.59], [-2.98, 0.0, 12.59], [-7.69, -5.79, 13.52], [-1.62, 0.43, 13.52], [-3.65, -7.6, 14.19], [-5.66, 2.25, 14.19], [-5.97, 0.0, 15.12], [-5.02, -8.04, 15.12], [-5.23, -6.62, 16.05], [-4.08, 1.26, 16.05], [-1.82, -9.46, 16.72], [-7.49, 4.1, 16.72], [-2.98, 0.0, 17.65], [-7.28, 2.68, 17.65], [-3.4, -8.47, 18.58], [-5.91, 3.11, 18.58], [-4.6, 0.43, 19.25], [-4.71, -5.79, 19.25], [-4.29, 2.68, 20.18], [-5.97, 0.0, 20.18], [-6.17, 1.41, 21.13], [-3.15, -6.81, 21.08], [-6.15, -6.79, 21.73], [-3.13, 1.39, 21.72], [-7.29, 2.67, 22.74], [-2.9, 0.02, 22.72], [-7.7, -5.85, 23.61], [-1.52, 0.57, 23.63], [-3.68, -7.67, 24.1], [-5.56, 2.15, 24.23], [-6.08, 0.04, 25.24], [-4.18, 2.53, 25.17], [-5.15, -6.82, 26.01], [-3.92, 0.95, 26.16], [-4.67, -4.13, 6.64], [-2.01, -6.59, 6.63], [-6.33, -5.36, 7.73], [-2.03, -8.04, 7.5], [-6.09, -3.05, 8.45], [-0.6, -7.66, 8.46], [-7.93, -4.93, 9.2], [-7.35, -0.42, 9.2], [-7.64, -2.68, 10.06], [-0.72, -10.72, 10.11], [-0.92, -9.31, 11.04], [-5.77, -1.41, 11.03], [-8.76, -1.42, 11.66], [-6.52, -3.94, 11.66], [-2.03, -8.04, 12.59], [-6.33, -5.36, 12.59], [-1.73, -5.79, 13.52], [-4.96, -4.93, 13.52], [-6.27, -2.25, 14.19], [-9.01, -3.11, 14.19], [0.0, 0.0, 15.12], [-7.64, -2.68, 15.12], [-7.85, -1.26, 16.05], [-7.43, -4.1, 16.05], [-4.44, -4.1, 16.72], [-2.24, -6.62, 16.72], [-6.33, -5.36, 17.65], [-2.03, -8.04, 17.65], [-6.02, -3.11, 18.58], [-0.66, -7.6, 18.58], [-7.94, -4.93, 19.25], [-7.33, -0.43, 19.25], [-7.64, -2.68, 20.18], [-8.59, 5.36, 20.18], [-0.91, -9.29, 21.11], [-5.77, -1.43, 21.09], [-8.7, -1.49, 21.83], [-6.55, -3.94, 21.75], [-2.08, -8.01, 22.59], [-6.35, -5.37, 22.66], [-1.79, -5.79, 23.48], [-4.96, -4.95, 23.53], [-6.16, -2.21, 24.26], [-7.99, -3.74, 25.67], [-8.49, 5.21, 25.26], [-6.49, -2.98, 25.75], [-6.55, -1.66, 26.73], [-5.03, -3.99, 26.25], [-0.94, -9.32, 44.57], [-2.12, -9.25, 43.62], [-2.36, 0.28, 43.2], [-6.83, -5.34, 42.65], [-5.79, -4.28, 42.0], [-8.37, 3.63, 41.3], [-0.58, -7.81, 40.97], [-7.76, -2.75, 40.23], [-7.83, -4.02, 39.25], [-0.66, -0.11, 39.33], [-8.92, -4.78, 38.34], [-1.14, -9.04, 37.46], [-8.12, -5.88, 37.46], [-2.48, -8.79, 36.58], [-1.92, 0.63, 35.64], [-6.61, -4.82, 35.64], [-5.52, -4.11, 34.7], [-8.12, 3.69, 33.82], [-9.01, -2.53, 33.82], [-7.67, -2.76, 32.95], [-7.83, -4.05, 31.99], [-0.6, -0.21, 31.94], [-8.78, -4.89, 31.0], [-1.04, -9.32, 29.99], [-7.82, -5.9, 30.2], [-2.45, -8.9, 29.33], [-1.96, 0.87, 28.03], [-6.14, -5.13, 28.29], [-4.75, -4.51, 27.78], [-2.01, -6.9, 26.16], [-5.24, -6.64, 44.57], [-6.41, -6.57, 43.62], [-6.66, 2.96, 43.2], [-2.53, -8.02, 42.65], [-1.49, -6.96, 42.0], [-4.08, 0.95, 41.3], [-4.87, -5.13, 40.97], [-3.47, -5.43, 40.23], [-3.54, -6.7, 39.25], [-4.95, 2.56, 39.33], [-4.63, -7.46, 38.34], [-5.44, -6.36, 37.46], [-3.82, -8.56, 37.46], [-6.78, -6.11, 36.58], [-6.22, 3.31, 35.64], [-2.31, -7.5, 35.64], [-1.23, -6.79, 34.7], [-3.82, 1.01, 33.82], [-4.72, -5.21, 33.82], [-3.37, -5.44, 32.95], [-3.42, -6.78, 32.04], [-4.91, 2.58, 32.08], [-4.45, -7.6, 31.12], [-5.16, -6.54, 30.15], [-3.7, -8.86, 30.39], [-6.53, -6.34, 29.3], [-6.08, 3.02, 28.51], [-2.35, -7.39, 28.83], [-2.03, -6.37, 27.64], [-3.4, -5.4, 27.61], [-2.73, -2.62, 44.57], [-3.9, -2.55, 43.62], [-4.87, -3.74, 43.2], [-8.61, 1.36, 42.65], [-7.58, 2.42, 42.0], [-2.29, -5.75, 41.3], [-2.36, -1.11, 40.97], [-0.96, -1.41, 40.23], [-1.03, -2.68, 39.25], [-3.16, -4.13, 39.33], [-2.12, -3.44, 38.34], [-2.93, -2.34, 37.46], [-1.32, -4.54, 37.46], [-4.27, -2.1, 36.58], [-4.43, -3.39, 35.64], [-8.4, 1.88, 35.64], [-7.31, 2.59, 34.7], [-2.03, -5.69, 33.82], [-2.21, -1.19, 33.82], [-0.87, -1.43, 32.95], [-1.09, -2.75, 32.07], [-3.31, -4.11, 32.04], [-2.28, -3.28, 31.12], [-3.04, -2.0, 30.44], [-1.61, -4.33, 30.11], [-4.25, -1.86, 29.36], [-4.34, -3.32, 28.73], [-8.52, 2.21, 28.54], [-7.31, 2.62, 27.5], [-2.1, -0.99, 26.15], [-7.02, 0.06, 44.57], [-8.2, 0.13, 43.62], [-0.58, -6.42, 43.2], [-4.32, -1.32, 42.65], [-3.28, -0.26, 42.0], [-6.58, -3.07, 41.3], [-6.66, 1.57, 40.97], [-5.25, 1.27, 40.23], [-5.32, -0.0, 39.25], [-7.46, -1.45, 39.33], [-6.41, -0.76, 38.34], [-7.22, 0.34, 37.46], [-5.61, -1.86, 37.46], [-8.56, 0.58, 36.58], [-8.72, -0.71, 35.64], [-4.1, -0.8, 35.64], [-3.01, -0.09, 34.7], [-6.33, -3.01, 33.82], [-6.5, 1.49, 33.82], [-5.16, 1.25, 32.95], [-5.46, 0.07, 31.91], [-7.51, -1.48, 31.99], [-6.59, -0.63, 30.98], [-7.58, 0.32, 30.14], [-5.69, -1.53, 29.98], [-8.85, 0.81, 29.23], [-0.66, -5.65, 28.12], [-3.92, -0.81, 28.17], [-2.99, 0.0, 27.14], [-6.87, 1.38, 26.61]], "relaxed_positions_A": [[-7.29, 1.23, 6.64], [-4.63, -1.23, 6.63], [-0.36, -5.36, 7.73], [-4.66, -2.68, 7.5], [-8.72, 2.31, 8.45], [-3.23, -2.3, 8.46], [-1.96, -4.93, 9.2], [-1.39, -0.42, 9.2], [-1.67, -2.68, 10.06], [-3.34, -5.36, 10.11], [-3.54, -3.95, 11.04], [-8.39, 3.94, 11.03], [-2.79, -1.42, 11.66], [-0.55, -3.94, 11.66], [-4.66, -2.68, 12.59], [-0.36, -5.36, 12.59], [-4.35, -0.43, 13.52], [-7.58, 0.43, 13.52], [-0.3, -2.25, 14.19], [-3.04, -3.11, 14.19], [-3.34, -5.36, 15.12], [-1.67, -2.68, 15.12], [-1.88, -1.26, 16.05], [-1.46, -4.1, 16.05], [-7.07, 1.26, 16.72], [-4.87, -1.26, 16.72], [-8.95, 0.0, 17.65], [-4.66, -2.68, 17.65], [-8.65, 2.25, 18.58], [-3.29, -2.25, 18.58], [-1.98, -4.93, 19.25], [-1.37, -0.43, 19.25], [-1.67, -2.68, 20.18], [-3.34, -5.36, 20.18], [-3.54, -3.95, 21.1], [-8.37, 3.95, 21.11], [-2.72, -1.42, 21.83], [-0.51, -3.98, 21.73], [-4.66, -2.66, 22.67], [-8.94, -0.01, 22.7], [-4.28, -0.39, 23.65], [-7.64, 0.46, 23.7], [-0.49, -2.21, 24.27], [-3.13, -3.08, 24.3], [-3.33, -5.45, 25.18], [-1.83, -2.59, 25.26], [-7.79, 3.92, 26.76], [-1.59, -3.95, 26.11], [-2.05, -9.49, 6.64], [-7.25, 4.13, 6.63], [-2.99, 0.0, 7.73], [-7.28, 2.68, 7.5], [-3.47, -8.41, 8.45], [-5.85, 3.05, 8.46], [-4.59, 0.43, 9.2], [-4.73, -5.78, 9.2], [-5.02, -8.04, 10.06], [-5.97, 0.0, 10.11], [-6.16, 1.41, 11.04], [-3.14, -6.77, 11.03], [-6.13, -6.78, 11.66], [-3.18, 1.42, 11.66], [-7.28, 2.68, 12.59], [-2.98, 0.0, 12.59], [-7.69, -5.79, 13.52], [-1.62, 0.43, 13.52], [-3.65, -7.6, 14.19], [-5.66, 2.25, 14.19], [-5.97, 0.0, 15.12], [-5.02, -8.04, 15.12], [-5.23, -6.62, 16.05], [-4.08, 1.26, 16.05], [-1.82, -9.46, 16.72], [-7.49, 4.1, 16.72], [-2.98, 0.0, 17.65], [-7.28, 2.68, 17.65], [-3.4, -8.47, 18.58], [-5.91, 3.11, 18.58], [-4.6, 0.43, 19.25], [-4.71, -5.79, 19.25], [-4.29, 2.68, 20.18], [-5.97, 0.0, 20.18], [-6.18, 1.4, 21.13], [-3.15, -6.8, 21.08], [-6.16, -6.78, 21.77], [-3.14, 1.39, 21.75], [-7.29, 2.68, 22.78], [-2.91, 0.02, 22.75], [-7.71, -5.82, 23.66], [-1.53, 0.57, 23.67], [-3.69, -7.65, 24.16], [-5.55, 2.16, 24.28], [-6.07, 0.03, 25.29], [-4.18, 2.53, 25.23], [-5.16, -6.83, 26.08], [-3.91, 0.95, 26.21], [-4.67, -4.13, 6.64], [-2.01, -6.59, 6.63], [-6.33, -5.36, 7.73], [-2.03, -8.04, 7.5], [-6.09, -3.05, 8.45], [-0.6, -7.66, 8.46], [-7.93, -4.93, 9.2], [-7.35, -0.42, 9.2], [-7.64, -2.68, 10.06], [-0.72, -10.72, 10.11], [-0.92, -9.31, 11.04], [-5.77, -1.41, 11.03], [-8.76, -1.42, 11.66], [-6.52, -3.94, 11.66], [-2.03, -8.04, 12.59], [-6.33, -5.36, 12.59], [-1.73, -5.79, 13.52], [-4.96, -4.93, 13.52], [-6.27, -2.25, 14.19], [-9.01, -3.11, 14.19], [0.0, 0.0, 15.12], [-7.64, -2.68, 15.12], [-7.85, -1.26, 16.05], [-7.43, -4.1, 16.05], [-4.44, -4.1, 16.72], [-2.24, -6.62, 16.72], [-6.33, -5.36, 17.65], [-2.03, -8.04, 17.65], [-6.02, -3.11, 18.58], [-0.66, -7.6, 18.58], [-7.94, -4.93, 19.25], [-7.33, -0.43, 19.25], [-7.64, -2.68, 20.18], [-8.59, 5.36, 20.18], [-0.92, -9.29, 21.1], [-5.76, -1.42, 21.09], [-8.69, -1.48, 21.86], [-6.56, -3.94, 21.77], [-2.07, -8.01, 22.63], [-6.36, -5.37, 22.69], [-1.78, -5.78, 23.5], [-4.97, -4.95, 23.56], [-6.19, -2.24, 24.33], [-7.98, -3.72, 25.82], [-8.5, 5.25, 25.34], [-6.47, -2.99, 25.84], [-6.48, -1.67, 26.82], [-5.02, -4.01, 26.31], [-0.94, -9.33, 44.61], [-2.11, -9.26, 43.66], [-2.36, 0.27, 43.24], [-6.82, -5.35, 42.69], [-5.78, -4.3, 42.03], [-8.36, 3.62, 41.33], [-0.57, -7.82, 41.01], [-7.76, -2.76, 40.27], [-7.83, -4.04, 39.29], [-0.65, -0.13, 39.37], [-8.91, -4.79, 38.38], [-1.13, -9.05, 37.5], [-8.11, -5.89, 37.5], [-2.47, -8.81, 36.62], [-1.92, 0.62, 35.68], [-6.6, -4.83, 35.68], [-5.51, -4.12, 34.74], [-8.11, 3.68, 33.86], [-9.01, -2.54, 33.86], [-7.66, -2.78, 32.98], [-7.82, -4.06, 32.03], [-0.59, -0.23, 31.97], [-8.77, -4.91, 31.04], [-1.01, -9.35, 30.01], [-7.8, -5.93, 30.25], [-2.43, -8.91, 29.38], [-1.95, 0.86, 28.06], [-6.12, -5.15, 28.34], [-4.72, -4.54, 27.84], [-1.98, -6.92, 26.2], [-5.23, -6.65, 44.61], [-6.4, -6.58, 43.66], [-6.65, 2.95, 43.24], [-2.52, -8.03, 42.69], [-1.49, -6.97, 42.03], [-4.07, 0.94, 41.33], [-4.86, -5.14, 41.01], [-3.46, -5.44, 40.27], [-3.53, -6.72, 39.29], [-4.94, 2.55, 39.37], [-4.62, -7.47, 38.38], [-5.43, -6.37, 37.5], [-3.82, -8.57, 37.5], [-6.77, -6.13, 36.62], [-6.21, 3.3, 35.68], [-2.31, -7.51, 35.68], [-1.22, -6.8, 34.74], [-3.82, 1.0, 33.86], [-4.71, -5.22, 33.86], [-3.37, -5.46, 32.98], [-3.4, -6.79, 32.08], [-4.9, 2.57, 32.11], [-4.44, -7.62, 31.17], [-5.13, -6.56, 30.18], [-3.67, -8.87, 30.43], [-6.51, -6.36, 29.36], [-6.07, 3.01, 28.56], [-2.33, -7.41, 28.88], [-2.0, -6.38, 27.69], [-3.38, -5.41, 27.65], [-2.72, -2.63, 44.61], [-3.9, -2.56, 43.66], [-4.86, -3.75, 43.24], [-8.61, 1.35, 42.69], [-7.57, 2.4, 42.03], [-2.28, -5.76, 41.33], [-2.36, -1.12, 41.01], [-0.95, -1.42, 40.27], [-1.02, -2.7, 39.29], [-3.16, -4.15, 39.37], [-2.11, -3.45, 38.38], [-2.92, -2.35, 37.5], [-1.31, -4.55, 37.5], [-4.26, -2.11, 36.62], [-4.42, -3.4, 35.68], [-8.39, 1.87, 35.68], [-7.3, 2.58, 34.74], [-2.03, -5.7, 33.86], [-2.2, -1.2, 33.86], [-0.86, -1.44, 32.98], [-1.08, -2.77, 32.11], [-3.32, -4.12, 32.08], [-2.28, -3.29, 31.17], [-3.04, -2.01, 30.5], [-1.61, -4.34, 30.14], [-4.25, -1.87, 29.41], [-4.32, -3.33, 28.77], [-8.52, 2.22, 28.6], [-7.32, 2.62, 27.57], [-2.13, -1.0, 26.21], [-7.02, 0.05, 44.61], [-8.19, 0.12, 43.66], [-0.57, -6.43, 43.24], [-4.31, -1.33, 42.69], [-3.27, -0.28, 42.03], [-6.58, -3.08, 41.33], [-6.65, 1.56, 41.01], [-5.25, 1.26, 40.27], [-5.32, -0.02, 39.29], [-7.45, -1.47, 39.37], [-6.41, -0.77, 38.38], [-7.22, 0.33, 37.5], [-5.6, -1.87, 37.5], [-8.56, 0.57, 36.62], [-8.72, -0.72, 35.68], [-4.09, -0.81, 35.68], [-3.01, -0.1, 34.74], [-6.32, -3.02, 33.86], [-6.5, 1.48, 33.86], [-5.15, 1.24, 32.98], [-5.45, 0.06, 31.95], [-7.51, -1.5, 32.02], [-6.58, -0.64, 31.02], [-7.57, 0.33, 30.19], [-5.7, -1.55, 30.02], [-8.84, 0.8, 29.29], [-0.64, -5.65, 28.17], [-3.93, -0.82, 28.22], [-3.0, -0.0, 27.2], [-6.89, 1.38, 26.67]], "largest_force_eV_per_A": 0.077}, "notes_on_the_results": {"warnings": ["Alone, the slab of SiO₂ has states deep in its gap, as a face that isn't fully reconstructed does. Its bare levels, the dipole and the work may therefore be far from a real surface's, and so may the line-up where the crystals hardly bond.", "The joined cell has rearranged, moving an atom of O in GdVO₄ by 2.8 Å and an atom of O in SiO₂ by 1.9 Å, and another search could end elsewhere.", "The crystals have begun to react or mix, and the values include that. These atoms have lost at least half of their shortest bonds to their own crystal, and are bonded to the other: 1 O of GdVO₄ (from V to Si).", "Alone, the slab of SiO₂ has rearranged, moving an atom of O by 1.7 Å. Its bare levels are that slab's, and the work is measured against it."]}, "run_times": ["structure search with the learned potential PET-MAD and D3 (264 atoms): 1,279 s on 16 vCPUs (AMD EPYC).", "r²SCAN+rVV10 potentials and edges of a bulk crystal in our DFT code (12 atoms): 6 s on 16 vCPUs (AMD EPYC).", "HSE06 band edges of a bulk crystal in our DFT code (12 atoms): 31 s on 16 vCPUs (AMD EPYC).", "r²SCAN+rVV10 potentials and edges of a bulk crystal in our DFT code (6 atoms): 6 s on 16 vCPUs (AMD EPYC).", "HSE06 band edges of a bulk crystal in our DFT code (6 atoms): 8 s on 16 vCPUs (AMD EPYC).", "r²SCAN+rVV10 relaxation of a slab in our DFT code, 2 runs (144 to 264 atoms): 1,117 to 6,886 s each on 16 vCPUs (AMD EPYC, Intel Xeon).", "r²SCAN+rVV10 single point of a slab in our DFT code, 2 runs (144 to 264 atoms): 510 to 4,759 s each on 16 vCPUs (Intel Xeon).", "r²SCAN+rVV10 relaxation of a slab in our DFT code (120 atoms): 196 s on 16 vCPUs (Intel Xeon).", "r²SCAN+rVV10 single point of a slab in our DFT code (120 atoms): 81 s on 16 vCPUs (Intel Xeon)."]}